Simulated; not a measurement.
{"formula": "Cs3CoO2", "space_group": "Pnma", "property": "magnetic ground state among collinear orders", "method": {"name": "r²SCAN+rVV10", "program": "dft", "known_error": "On insulators without a U in our tests, it told rightly whether a magnet has a net moment or is an antiferromagnet in 124 of 135, missed measured ordered moments by 0.4 μB on average, and gave an order to 9 of 22 that really have none. Its competing phases and elements may have used any of our builds. Put on one zero, their energies agreed within 0.13 meV per atom in nine of ten, but about one magnetic run in fifty ended in another state."}, "notes": ["The moments are spins alone, and a site's is that within a sphere whose radius is about 0.4 of its atom's shortest bond.", "A label such as O1 counts that element's sites, in the structure's order.", "Without a U, the gap in r²SCAN+rVV10 of a compound with moments on an open d shell can be several times too narrow."], "caution": "Some of these results are doubtful; see the notes after them.", "values": {"magnetic_order": "antiferromagnetic", "kind_of_order_is_decided_in_this_method": true, "net_moment_μB_per_formula_unit": 0.0, "site_moments_μB": {"Co": [1.67, -1.67], "O1": [0.13, -0.13], "O2": [0.13, -0.13]}, "list_of_orders": [{"order": "the ground state's order (spins opposed in all of the Co–Co pairs at 5.72 Å, none at 6.12 Å and half at 6.39 Å)", "energy_meV_per_magnetic_atom": -2.0}, {"order": "spins opposed in all of the Co–Co pairs at 5.72 Å, half at 6.12 Å and 3/4 at 6.39 Å", "energy_meV_per_magnetic_atom": -1.5}, {"order": "spins opposed in half of the Co–Co pairs at 5.72 Å, half at 6.12 Å and all at 6.39 Å", "energy_meV_per_magnetic_atom": -1.4}, {"order": "spins opposed in half of the Co–Co pairs at 5.72 Å, half at 6.12 Å and half at 6.39 Å", "energy_meV_per_magnetic_atom": -1.3}, {"order": "parallel spins", "energy_meV_per_magnetic_atom": 0}]}, "structure": {"cell": {"a": 12.745, "b": 8.031, "c": 6.391}, "sites": [["Cs", "4c", 0.1085, 0.25, 0.2228], ["Cs", "8d", 0.1354, 0.4983, 0.7025], ["Co", "4c", 0.3805, 0.25, 0.7124], ["O", "4c", 0.2878, 0.25, 0.5108], ["O", "4c", 0.4676, 0.25, 0.9233]], "relaxed_in": "r²SCAN+rVV10", "starting_structure": "a guess, made by putting other elements into another crystal's structure, and relaxing or resizing it with learned potentials"}, "ground_state": {"method": "r²SCAN+rVV10", "program": "dft", "energy_above_hull_meV_per_atom": 0}, "notes_on_the_results": {"notes": ["By their coarse meshes of k-points, the list's energies can be several meV off.", "An estimate puts this formula's other structure higher. It rests on a stored DFT result in the DFT code's r²SCAN, shifted by a fit to the scale of the DFT code's r²SCAN+rVV10. Only the shift depends on a structure that a learned potential relaxed.", "Spins are opposed in all of the Co–Co pairs at 5.72 Å and in none at 6.12 Å. The spins form (100) layers 3.0 to 3.3 Å apart, two up and two down.", "This is the lowest state found from 13 collinear starts. The list's distances and energies, per Co, are from rougher runs with fewer k-points, on the structure relaxed from parallel spins. With the full k-points, and relaxed only where that promised a gain, this state lies 2.0 meV per Co below parallel spins. Relaxing this order promised next to no gain, so its structure is the one to which the parallel start relaxed. The list leaves out further states, from −1.3 up."]}}